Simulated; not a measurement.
{"property": "ideal shear strength", "host": "InP", "host_structure": "wurtzite", "load": "shear on (0 0 0 1) along [1 -1 0 0]", "series": ["Ideal strengths of wurtzite InP", "The ideal strength of wurtzite crystals in shear on (0 0 0 1) along [1 -1 0 0]"], "definition": "The crystal's (0 0 0 1) planes, whose normal is z, are sheared evenly towards [1 -1 0 0], which is x, with its atoms and the other five stresses relaxed. The ideal strength is the first peak of the true stress against the engineering strain, along a path that keeps the cell's periodicity and the symmetry that the load leaves. It is an upper bound for a crystal with no defects, and real ones usually fail far below it.", "method": "r²SCAN, PBEsol and RPBE each relaxed the crystal and followed its own path, in VASP 6.6.1 (a patched build), in a cell of 4 atoms with 1,152 k-points and Gaussian smearing of 0.1 eV. All values are from plane waves to 600 eV and the PAW datasets In_d_GW and P_h. Stresses were corrected for the basis's Pulay stress. An optimiser of ours relaxed whatever the load's symmetry leaves free, until what was left should change the stress by about 1% or 0.02 GPa, though a point, even the peak, can be some 6% high where the crystal is about to give way. The highest point was then nudged, within that symmetry, and relaxed again more tightly. A fall of under 2% or 0.03 GPa isn't counted as a peak. The peak is the highest calculated point, so its strain can be off by half a step, and its stress can be about 2% low. HSE06 is a single point at r²SCAN's peak, on 81 k-points. Its stress is the slope of its energy along that path, with r²SCAN's change to the finer mesh added, so it only estimates its own peak. The runs had no spin, and at the highest stress a start from parallel moments found no lower state. r²SCAN's path was tested near its highest stress, and further back if it was unstable there. The test took the phonons by finite displacements (Phonopy), at the 4 wavevectors of a supercell of 16 atoms with 64 k-points, and long waves in every direction from the elastic constants under that stress. It misses instabilities at other wavevectors, and any that has healed by that strain. Wavevectors are in the conventional cell's reciprocal vectors. Gaps are those on the k-mesh. There is no spin–orbit coupling, zero-point motion or temperature.", "known_errors": "On the cases calculated so far, the main method missed its check against published measurements, most of them taken from abstracts or at second hand: a crystal's lowest limit in shear differed from the stress at an indenter's first pop-in by 38% (1.9 GPa) at the median of 22 crystals, and was the higher in 12, and the order was right in 83% of the pairs whose measurements differ by over 30%. In a sample of cases, a finer k-mesh with less smearing moved most peaks by under 1%, but several metals' by up to 7%. Where a curve pauses, the mesh can also decide whether that pause counts as the first peak, and so change the value severalfold. Single points in a second code, our DFT code, on the same structures gave most peak stresses within 2%, and all over 1 GPa within 6%. Where PBEsol's peak was estimated in the same way as HSE06's, as a test, it missed that functional's own by 1% at the median, but by over 10% in a few cases.", "peak_stress_GPa": {"r2SCAN": 5.8, "PBEsol": 4.95, "RPBE": 5.27, "HSE06": 6.17}, "agreement": "The methods span 1.22 GPa, or 22% of their mean size.", "strain_at_the_peak_percent": {"r2SCAN": 31.5, "PBEsol": 28.0, "RPBE": 31.5}, "how_the_path_ends": {"r2SCAN, PBEsol and RPBE": "The stress passes through a smooth peak."}, "earlier_instability": "In r²SCAN no tested phonon or long wave is clearly unstable at a strain of 28.0%, where the stress is 97% of its highest.", "peak_stress_over_modulus_under_this_load_r2SCAN": 0.205, "unstrained_crystal": {"space_group": "P6_3mc (186)", "conventional_cell_to_which_the_indices_refer": {"r2SCAN": {"a_ang": 4.168, "c_ang": 6.845, "gamma": 120.0}, "PBEsol": {"a_ang": 4.149, "c_ang": 6.811, "gamma": 120.0}, "RPBE": {"a_ang": 4.248, "c_ang": 6.967, "gamma": 120.0}}, "modulus_under_this_load_from_the_elastic_constants_r2SCAN_GPa": 28.3, "the_same_from_a_parabola_through_the_path's_first_three_points_r2SCAN_GPa": 27.4, "structure_r2SCAN": {"cell_ang": [[3.61, 2.084, 0.0], [-3.61, 2.084, 0.0], [0.0, 0.0, 6.845]], "atoms_ang": ["In -1.203 2.084 0.008", "In 1.203 2.084 3.431", "P -1.203 2.084 2.572", "P 1.203 2.084 5.994"]}}, "path_r2SCAN": {"columns": ["strain_percent", "stress_GPa", "energy_meV_per_atom", "volume_change_percent", "strain_along_z_percent", "the_In–P_bond_that_stretches_most_ang", "gap_eV"], "rows": ["0.0 | 0.0 | 0.0 | 0.0 | 0.0 | 2.564 | 1.09", "1.4 | 0.39 | 0.4 | 0.0 | 0.0 | 2.564 | 1.07", "3.5 | 0.98 | 2.8 | 0.0 | 0.0 | 2.564 | 1.02", "7.0 | 1.93 | 11.0 | -0.1 | 0.0 | 2.568 | 0.91", "10.5 | 2.83 | 24.5 | -0.3 | 0.0 | 2.573 | 0.79", "14.0 | 3.63 | 42.9 | -0.6 | 0.0 | 2.582 | 0.69", "17.5 | 4.32 | 65.8 | -1.0 | 0.0 | 2.594 | 0.61", "21.0 | 4.89 | 92.5 | -1.4 | -0.1 | 2.611 | 0.57", "24.5 | 5.31 | 122.1 | -2.0 | -0.3 | 2.629 | 0.54", "28.0 | 5.61 | 153.7 | -2.8 | -0.5 | 2.652 | 0.48", "31.5 | 5.8 | 186.5 | -3.6 | -0.8 | 2.685 | 0.3", "35.0 | 5.78 | 219.1 | -4.5 | -1.1 | 2.733 | 0.0", "38.5 | 4.85 | 247.1 | -5.5 | -1.5 | 2.866 | 0.0"]}, "tests_of_stability_r2SCAN": {"columns": ["strain_percent", "lowest_phonon", "stiffness_of_the_softest_long_wave_GPa"], "rows": ["28.0 | 1.40 THz at Γ | 6.5"]}, "path_PBEsol_strain_percent_and_stress_GPa": "0.0 0.0; 1.4 0.36; 3.5 0.92; 7.0 1.81; 10.5 2.64; 14.0 3.36; 17.5 3.97; 21.0 4.44; 24.5 4.76; 28.0 4.95; 31.5 4.92; 35.0 4.58", "path_RPBE_strain_percent_and_stress_GPa": "0.0 0.0; 1.4 0.36; 3.5 0.89; 7.0 1.75; 10.5 2.56; 14.0 3.29; 17.5 3.93; 21.0 4.45; 24.5 4.85; 28.0 5.12; 31.5 5.27; 35.0 5.22; 38.5 4.39", "at_the_highest_stress_r2SCAN": {"space_group": "Cm (8)", "stresses_xx_yy_zz_yz_xz_xy_GPa_tension_positive": [0.0, -0.01, -0.02, 0.0, 5.8, 0.0], "bonds_in_the_cell_with_their_lengths_unstrained_and_here_ang": ["1 In–P: 2.56 to 2.69", "1 In–P: 2.56 to 2.64", "1 In–P: 2.56 to 2.61", "2 In–P: 2.56 to 2.60", "1 In–P: 2.56 to 2.54", "2 In–P: 2.56 to 2.51"], "structure": {"cell_ang": [[3.448, 2.12, 0.0], [-3.448, 2.12, 0.0], [2.156, 0.0, 6.79]], "atoms_ang": ["In -1.156 2.120 0.044", "In 2.035 2.120 3.482", "P -0.433 2.120 2.552", "P 3.336 2.120 5.831"]}}, "gaps_there_on_HSE06's_mesh_eV": {"HSE06": 0.69, "r2SCAN": 0.51}, "run_times": ["r²SCAN relaxation of the crystal, in VASP (4 atoms): 426 s on 16 vCPUs (Intel Xeon).", "r²SCAN relaxations along the path, in VASP, 2 runs (4 atoms): 1,251 to 1,358 s each on 16 vCPUs (AMD EPYC, Intel Xeon).", "r²SCAN single point at the peak, and a trial of moments, in VASP (4 atoms): 411 s on 16 vCPUs (AMD EPYC).", "HSE06 single point at the peak, in VASP (4 atoms): 678 s on 32 vCPUs (Intel Xeon).", "r²SCAN single point at the peak, in VASP (4 atoms): 47 s on 16 vCPUs (Intel Xeon).", "r²SCAN phonons and stiffness of the unstrained crystal, in VASP (32 atoms): 4,390 s on 32 vCPUs (AMD EPYC).", "r²SCAN phonons and stiffness of the strained crystal, in VASP (16 atoms): 3,428 s on 32 vCPUs (AMD EPYC).", "PBEsol relaxation of the crystal, in VASP (4 atoms): 66 s on 16 vCPUs (Intel Xeon).", "PBEsol relaxations along the path, in VASP (4 atoms): 1,080 s on 16 vCPUs (AMD EPYC).", "RPBE relaxation of the crystal, in VASP (4 atoms): 83 s on 16 vCPUs (AMD EPYC).", "RPBE relaxations along the path, in VASP (4 atoms): 1,164 s on 16 vCPUs (AMD EPYC)."]}